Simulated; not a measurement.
{"formula": "CeCmBr6", "space_group": "Amm2", "property": "orbital make-up of the electronic states", "method": {"name": "r²SCAN+rVV10, with Löwdin's projections of the states", "program": "our DFT code", "known_error": "In our tests on 61 crystals, our DFT code and VASP agreed within 0.05 eV on a centre and 1 point on a share nine times in ten, but another choice of orbitals often changes a share by 10 to 60% of itself, and typically moves a centre by 0.1 eV, or by 0.3 for an early metal's d and 0.7 for a metal's p."}, "notes": ["Our DFT code projects the states on free atoms' orbitals, made orthogonal by Löwdin's method, and our own script averages over energy, so counts and shares are approximate.", "A shell's centre is the mean energy of the middle 80% of its filled states, over all its element's atoms, and its marks are the means around their 10% and 90% points. Its count includes its share of the bonds, so a formally empty shell has one too.", "In reality the 5f states of Cm are much changed by spin–orbit coupling and by correlation, which are left out, so their figures are only a rough guide.", "The shares of the highest filled and the lowest empty state are means over any states that are degenerate with them. Those within 0.3 eV can differ, since a flatter band nearby can outweigh that state.", "The rest of the states lies in shells that aren't named, such as most elements' outer s, or in no orbital, as between the atoms. Most metals' empty p shells aren't projected on, so their neighbours' counts and shares take in part of that weight.", "The d shells of Ce and Cm are wide enough to take in part of the neighbours' states, so their weight in the filled states can be too high.", "These states are calculated without spin–orbit coupling, which would split Br 4p and Ce 4f.", "The remaining notes are on the crystal's structure and ground state.", "Nearly all the compounds of Cm from which the hull is built are copies of like elements' compounds, so a missing competing phase is likelier than usual.", "r²SCAN leaves the 4f electron of trivalent Ce at the Fermi level, which can make an insulator a metal. A partly filled 4f shell has several states in r²SCAN, and a calculation can end in one that is up to 0.1 eV per atom above the lowest.", "r²SCAN+rVV10 can choose the wrong magnetic order, or give one to a crystal that really has none."], "caution": "The crystal's structure or ground state is in some doubt; see the notes after the results.", "values": {"filled_shells": {"Ce 5d": {"electrons_per_atom": 1.6, "centre_eV": null, "lower_mark_eV": null, "upper_mark_eV": -2.3}, "Ce 4f": {"electrons_per_atom": 1.2, "centre_eV": -0.25, "lower_mark_eV": -2.6, "upper_mark_eV": 0.0}, "Cm 6d": {"electrons_per_atom": 1.7, "centre_eV": null, "lower_mark_eV": null, "upper_mark_eV": -2.3}, "Cm 5f": {"electrons_per_atom": 7.1, "centre_eV": -3.62, "lower_mark_eV": -4.0, "upper_mark_eV": -2.8}, "Br 4p": {"electrons_per_atom": 5.3, "centre_eV": -3.08, "lower_mark_eV": -4.5, "upper_mark_eV": -1.9}}, "shares_within_0.3_eV_of_the_valence_band_top_percent": {"Ce 4f": 98, "Br 4p": 2}, "shares_within_0.3_eV_of_the_conduction_band_bottom_percent": {"Ce 4f": 97, "Br 4p": 2, "Ce 5d": 1}, "shares_of_the_highest_filled_state_percent": {"Ce 4f": 98, "Br 4p": 2}, "shares_of_the_lowest_empty_state_percent": {"Ce 4f": 96, "Br 4p": 1, "Ce 5d": 1, "the rest": 1}}, "structure": {"cell": {"a": 9.154, "b": 4.118, "c": 12.629}, "sites": [["Ce", "2a", 0, 0, 0], ["Cm", "2b", 0.5, 0, 0.4849], ["Br", "2a", 0, 0, 0.6644], ["Br", "2b", 0.5, 0, 0.8247], ["Br", "4c", 0.1874, 0, 0.3865], ["Br", "4c", 0.3171, 0, 0.0971]], "relaxed_in": "r²SCAN+rVV10", "starting_structure": "a guess, made by putting other elements into another crystal's structure, with its cell estimated from like compounds, by learned potentials and a fit to DFT's volumes"}, "ground_state": {"method": "r²SCAN+rVV10", "program": "our DFT code", "energy_above_hull_meV_per_atom": 6, "magnetic_order": "antiferromagnetic", "kind_of_order_is_decided_in_this_method": false}, "notes_on_the_results": {"notes": ["Part of Ce 5d lies far down, among the s bands, which pull its lower mark down to −14.1 eV, and can pull its centre too, which comes out at −4.51 eV, so neither is given as a value.", "Part of Cm 6d lies far down, among the s bands, which pull its lower mark down to −15.1 eV, and can pull its centre too, which comes out at −5.12 eV, so neither is given as a value.", "Energies are from the valence-band top, and states are counted down to −12 eV, or −17 for Ce 5d, Cm 6d and Br 4p. A shell may have gaps between its marks, so its centre is a mean and needn't be a level. Weight in a distant band can pull a mark far out, and the centre too.", "The remaining notes are on the crystal's structure and ground state.", "The magnetic order is undecided, since the lowest states are too close to rank with confidence.", "Beside the open 4f shell of trivalent Ce, the gap in r²SCAN+rVV10 usually opens at the 4f levels, and one of this size was typically a third of HSE06's in our tests."]}, "run_times": {"this_property": ["Our DFT code, r²SCAN+rVV10 single point with density of states (16 atoms, 48 k-points, 378-point k-mesh for the density of states, spin-polarised): 3.0 min on 16 vCPUs (Intel Xeon)."]}}